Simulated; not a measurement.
{"formula": "AcSiBO5", "space_group": "P3_121", "property": "Bader charges", "method": {"name": "r²SCAN, with Bader's analysis of the density", "program": "our DFT code", "known_error": "In our tests on over 100 crystals, our DFT code's and VASP's mean charges of an element differed by 0.01 e in the median, and by about 0.3 e at most, in perchlorates, where our DFT code's match a calculation with all the electrons."}, "notes": ["A Bader charge is not an oxidation state: in a salt it's usually smaller, and in an alloy it also counts how the atoms share the space.", "Our own script averages the atoms' charges, and gives any maximum of the density on a bond between two like atoms of a non-metal or metalloid to those atoms.", "The values leave out spin–orbit coupling.", "The remaining notes are on the crystal's structure and ground state.", "The gap in r²SCAN is typically 20 to 30% too narrow, by our tests."], "values": {"mean_charges_e": {"Ac": 2.41, "Si": 3.31, "B": 2.44, "O": -1.63}, "mean_basin_volumes_Å3": {"Ac": 20.8, "Si": 2.8, "B": 1.2, "O": 14.5}}, "structure": {"cell": {"a": 6.989, "c": 6.886}, "sites": [["Ac", "3a", 0.3949, 0, "1/3"], ["Si", "3b", 0.4086, 0, "5/6"], ["B", "3a", 0.8935, 0, "1/3"], ["O", "3b", 0.9633, 0, "5/6"], ["O", "6c", 0.1377, 0.5949, 0.3253], ["O", "6c", 0.1484, 0.3359, 0.029]], "relaxed_in": "r²SCAN", "starting_structure": "a guess, made by putting other elements into another crystal's structure, and relaxing or resizing it with learned potentials"}, "ground_state": {"method": "r²SCAN", "program": "our DFT code", "energy_above_hull_meV_per_atom": 0, "magnetic_order": "none"}, "notes_on_the_results": {"notes": ["The remaining notes are on the crystal's structure and ground state.", "The crystal's relaxation began in space group P3_1 with 24 atoms in the primitive cell, and ended within 0.03 Å of the higher symmetry of space group P3_121."]}, "run_times": {"this_property": ["Our DFT code, r²SCAN single point with Bader charges (24 atoms, 150 k-points): 18 s on 16 vCPUs (AMD EPYC)."]}}